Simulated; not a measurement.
{"formula": "YPtIn6", "space_group": "P4/mmm", "property": "plasma frequency and Fermi velocity", "method": {"name": "r²SCAN", "program": "The DFT code and BoltzTraP2 26.3.1", "known_error": "In our tests on 28 metals, its plasma frequencies missed the measured ones by 13% in the median and were mostly too high, most of all in the magnets Fe and FeSn, at 1.7 and 2.6 times the measured."}, "notes": ["BoltzTraP2 interpolated the bands from 1680 irreducible k-points. The sums over the Fermi surface are at 300 K, without spin–orbit coupling. The plasma frequency is Drude's, unscreened. All electrons are taken to have one mean free path λ, which isn't calculated. Correlations that make electrons heavier are left out."], "values": {"plasma_frequency_eV": 4.08, "rms_fermi_velocity_1e5_m_per_s": 8.44, "resistivity_times_mean_free_path_1e-16_ohm_m2": 26.8, "lowest_plasma_frequency_eV": 3.42, "highest_plasma_frequency_eV": 4.37, "resistivity_times_mean_free_path_along_best_axis_1e-16_ohm_m2": 24.7, "resistivity_times_mean_free_path_along_worst_axis_1e-16_ohm_m2": 32.1}, "structure": {"cell": {"a": 4.51, "c": 9.678}, "sites": [["Y", "1a", 0, 0, 0], ["Pt", "1b", 0, 0, 0.5], ["In", "2h", 0.5, 0.5, 0.1401], ["In", "4i", 0, 0.5, 0.3347]], "relaxed_in": "r²SCAN", "starting_structure": "a guess, made by putting other elements into a known structure and scaling its cell"}, "ground_state": {"method": "r²SCAN", "program": "dft", "energy_above_hull_meV_per_atom": 148, "magnetic_order": "none"}, "notes_on_the_results": {"notes": ["The plasma frequency is 4.37 eV in the ab plane and 3.42 along c, with a root mean square of 4.08. On their own k-mesh, these sums have 0.22 states per eV and atom at the Fermi level.", "The resistivity times λ is 24.7 × 10⁻¹⁶ Ω m² in the ab plane and 32.1 along c, with a harmonic mean of 26.8."]}, "run_times": {"this_property": ["r²SCAN single point with band energies, 2 runs (8 atoms, 216 k-points): 12 s (bands at 50 k-points) and 17 s (bands at 115 k-points) on 4 vCPUs (AMD EPYC).", "r²SCAN single point with band energies, 7 runs (8 atoms, 216 k-points): from 14 s (bands at 660 k-points) to 32 s (bands at 1,680 k-points) on 16 vCPUs (AMD EPYC), summing to 2.4 min.", "BoltzTraP2, band interpolation and Boltzmann transport, 5 runs (8 atoms, 5 bands): from 6 s (50 irreducible k-points) to 20 s (1,680 irreducible k-points) on 4 vCPUs (AMD EPYC), summing to 51 s.", "Together these used 44 vCPU-minutes."]}}